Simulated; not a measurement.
{"property": "nucleation of a metal on a surface: a small cluster, flat against heaped", "metal": "In", "atoms": 4, "substrate": "bare WC(0001), ending in W", "series": ["In clusters on bare WC(0001), ending in W, by the number of atoms", "Clusters of 4 atoms on bare WC(0001), ending in W, by the metal", "Clusters of 4 In atoms, by the substrate"], "slab": "The slab was cut from the bulk crystal, with 7 atomic layers, and W outermost on both sides. The lowest 3 are held at the bulk's places. Its cell has 84 atoms.", "method": "Plane-wave PAW DFT, with a dipole correction, a 3×3 k-mesh and 0.15 eV of Gaussian smearing, from which the energies are extrapolated to none. r²SCAN+rVV10 (cutoff 450 eV) chose the structures. RPBE (420 eV) and PBEsol (420 eV) relaxed those again wherever they give a value, with no wider search. All are on r²SCAN+rVV10's lattice. In the DFT code each final energy had a search for lower electronic states with collinear spins, which doesn't try every magnetic order. There is no spin–orbit, zero-point or thermal term, and no vibrations were calculated. The free atom is in each method's lowest state, which needn't be the real atom's.", "search": "The learned potentials PET-MAD-S v1.6.0 and PET-OMat-S v1.0.0 (with D3) and a third one relaxed 450 random, grown and altered starts, and any that split or came within 4.3 Å of its periodic image was dropped. r²SCAN+rVV10 at 450 eV on a 2×2 k-mesh shifted off Γ began to relax 18 of their low structures, and went on with 6, of which 3 had the full settings. A potential also chose some of the relaxations' steps, but every structure here ends on DFT's own forces (at most 0.06 eV/Å, or 0.08 in the other relaxed methods).", "definitions": "A cluster is heaped if an atom sits on top of others, or stands over 1.2 Å above one and clearly further from the slab, so an upright one counts. Any other is called flat, and can be tilted, puckered or even three-dimensional. Either may be a saddle. One under which a bond of the slab has parted counts apart, as reacted. Reactions, alloying and defects weren't searched for. But for their difference, the energies are of the lower of flat and heaped, and a positive binding is a gain.", "known_errors": "This method missed our own marks against measurements. In r²SCAN+rVV10, dimers' binding on metals had a median error of 47% (0.09 eV; always guessing the measured median gives 34%), too strong in 6 of 14, with the right sign in 10 of 11 changes over 0.1 eV. Lone atoms' binding, nearly all on metals, had a median error of 26% (0.53 eV; always guessing the measured median gives 15%), too strong in 21 of 26, with the right sign in 48 of 62 changes over 0.1 eV. Whether the flat cluster of six is the lower gave the observed wetting in 50 of 59 pairs, and wrongly said 'wets' in 9 and 'does not wet' in 0, while guessing that metals alone are wetted gets 50. No nitride, silica or passivated face was among these. A search of twice the effort from another seed, on 25 random pairs of this sort, ended over 0.1 eV lower for 8 of 129 structures and as much higher for 1 (by at most 1.2 eV, or 11% of that one's binding against free atoms). It found 6 forms that the first hadn't, and missed 3. With a denser mesh (and a metal one layer thicker) or a wider sheet, the binding per atom of 12 clusters of four against free atoms moved by at most 0.09 eV (2%). Heaped less flat moved by at most 0.11 eV (10% of its mean size), but for one case whose new search missed the lowest heap, by 2.0 eV.", "doubts": ["Some of these results are doubtful; see the notes after them."], "energies_eV": {"heaped less flat, for the whole cluster (positive if flat is lower)": {"r²SCAN+rVV10": 1.37, "RPBE": 1.05, "PBEsol": 1.16}, "binding per atom, against lone adatoms": {"r²SCAN+rVV10": 0.39, "RPBE": 0.27, "PBEsol": 0.43}, "binding of the last atom, against a lone adatom": {"r²SCAN+rVV10": 0.61, "RPBE": 0.4, "PBEsol": 0.62}, "binding per atom, against free atoms": {"r²SCAN+rVV10": 3.41, "RPBE": 2.57, "PBEsol": 3.39}, "binding against two clusters, of 2 and 2 atoms": {"r²SCAN+rVV10": 0.82, "RPBE": 0.64, "PBEsol": 0.78}}, "agreement_on_the_sign": {"heaped less flat, for the whole cluster (positive if flat is lower)": "all 3 methods agree", "binding per atom, against lone adatoms": "all 3 methods agree"}, "structures_in_r²SCAN+rVV10": {"surface_cell_ang": [[10.07, 0.0], [-5.04, 8.72]], "flat": {"shape": "a line", "raised_atoms": 0, "distances_between_neighbours_ang": [2.98, 3.03, 3.03], "each_atom's_nearest_in_the_slab_ang": ["W 2.81, W 2.99", "W 2.84, W 2.88", "W 2.83, W 2.88", "W 2.80, W 2.99"], "heights_over_the_clean_slab's_highest_atom_but_H_ang": [2.5, 2.46, 2.46, 2.5], "largest_move_of_a_slab_atom_but_H_ang": 0.05, "bader_charge_e": 0.22, "atoms'_Hirshfeld_moments_muB": [0.0, 0.0, 0.0, 0.0], "moment_of_the_cell_muB": 0.0, "work_function_eV": 4.47, "binding_within_the_cluster_lifted_off_and_frozen_eV": 4.02, "binding_of_that_frozen_cluster_to_the_slab_eV": 9.61, "distance_to_its_periodic_image_ang": 4.9, "atoms_from_its_middle_ang": ["In -3.96 -2.17 0.02", "In -1.29 -0.75 -0.02", "In 1.31 0.72 -0.02", "In 3.95 2.19 0.02"], "nearest_slab_atoms_ang": ["W 5.07 2.92 -2.45", "W -5.07 -2.92 -2.45", "W 2.50 1.44 -2.49", "W -2.50 -1.45 -2.49", "W -0.01 0.01 -2.48"]}, "heaped": {"shape": "three-dimensional", "raised_atoms": 1, "distances_between_neighbours_ang": [3.01, 3.04, 3.05, 3.05, 3.22, 3.39], "each_atom's_nearest_in_the_slab_ang": ["W 2.80, W 3.01, W 3.04", "W 2.82, W 2.98, W 3.03", "W 5.00", "W 2.87, W 2.88, W 3.04"], "heights_over_the_clean_slab's_highest_atom_but_H_ang": [2.41, 2.4, 4.89, 2.38], "largest_move_of_a_slab_atom_but_H_ang": 0.06, "bader_charge_e": 0.01, "atoms'_Hirshfeld_moments_muB": [0.1, 0.2, 0.0, 0.1], "moment_of_the_cell_muB": 0.9, "work_function_eV": 4.29, "binding_within_the_cluster_lifted_off_and_frozen_eV": 4.59, "binding_of_that_frozen_cluster_to_the_slab_eV": 7.67, "distance_to_its_periodic_image_ang": 7.3, "atoms_from_its_middle_ang": ["In 0.76 1.70 -0.61", "In 0.74 -1.69 -0.62", "In 0.26 0.01 1.87", "In -1.76 -0.01 -0.64"], "nearest_slab_atoms_ang": ["W 1.46 2.93 -3.03", "W 1.46 -2.98 -3.03", "W -1.11 1.48 -3.01", "W -1.11 -1.53 -3.01", "W 1.44 -0.02 -2.98", "W -3.64 -0.02 -3.02"]}}, "lone_adatom": {"binding_against_the_free_atom_eV": {"r²SCAN+rVV10": 3.02, "RPBE": 2.3, "PBEsol": 2.95}, "in_r²SCAN+rVV10": {"each_atom's_nearest_in_the_slab_ang": ["W 3.05, W 3.06, W 3.06"], "heights_over_the_clean_slab's_highest_atom_but_H_ang": [2.56], "largest_move_of_a_slab_atom_but_H_ang": 0.01, "bader_charge_e": 0.25, "atoms'_Hirshfeld_moments_muB": [0.0], "moment_of_the_cell_muB": 0.0, "work_function_eV": 4.74}}, "free_atom's_unpaired_electrons": {"r²SCAN+rVV10": 1.0, "RPBE": 1.0, "PBEsol": 1.0}, "clean_slab_in_r²SCAN+rVV10": {"work_function_eV": 5.18}, "other_runs": "Those of the lone adatom, the clean slab and the other references are in this pair's record of two atoms, and each smaller cluster's in its own.", "notes_on_the_results": {"doubts": ["With 4 In a learned potential gave a lower structure that came too near its periodic image, such as an endless chain, so a larger cell may hold a lower and longer shape."]}, "run_times": ["relaxations with a learned potential, and not DFT, 5 runs (88 atoms): 1 to 15 s each on one shared H100.", "search for a cluster's structures on the learned potential PET-MAD-S v1.6.0 (88 atoms): 497 s on 8 vCPUs (Intel Xeon).", "search for a cluster's structures on the learned potential PET-OMat-S v1.0.0 (88 atoms): 331 s on 8 vCPUs (AMD EPYC).", "r²SCAN+rVV10 points of a first look at a cluster, in the DFT code, 7 runs (88 atoms): 9 to 15 s each on one H100.", "r²SCAN+rVV10 points of a first look at a cluster (first steps chosen on PET-MAD-S v1.6.0, corrected to them), in the DFT code, 6 runs (88 atoms): 18 to 25 s each on one H100.", "r²SCAN+rVV10 points of a first look at a cluster (first steps chosen on PET-OMat-S v1.0.0, corrected to them), in the DFT code, 5 runs (88 atoms): 16 to 25 s each on one H100.", "r²SCAN+rVV10 points that relax a cluster (first steps chosen on PET-MAD-S v1.6.0, corrected to them), in the DFT code, 2 runs (88 atoms): 20 to 21 s each on one H100.", "r²SCAN+rVV10 points that relax a cluster (first steps chosen on PET-OMat-S v1.0.0, corrected to them), in the DFT code (88 atoms): 20 s on one H100.", "r²SCAN+rVV10 points that relax a cluster, with the search for lower states (first steps chosen on PET-MAD-S v1.6.0, corrected to them), in the DFT code, 2 runs (88 atoms): 42 to 69 s each on one H100.", "r²SCAN+rVV10 points that relax a cluster, with the search for lower states (first steps chosen on PET-OMat-S v1.0.0, corrected to them), in the DFT code (88 atoms): 44 s on one H100.", "RPBE points that relax a cluster, with the search for lower states (first steps chosen on PET-OMat-S v1.0.0, corrected to them), in the DFT code (88 atoms): 39 s on one H100.", "PBEsol points that relax a cluster, with the search for lower states (first steps chosen on PET-OMat-S v1.0.0, corrected to them), in the DFT code (88 atoms): 26 s on one H100.", "r²SCAN+rVV10 single points of a cluster lifted off its slab, with the search for lower states, in the DFT code, 2 runs (4 atoms): 18 to 19 s each on one H100.", "RPBE points that relax a cluster, with the search for lower states (first steps chosen on PET-MAD-S v1.6.0, corrected to them), in the DFT code (88 atoms): 40 s on one H100.", "PBEsol points that relax a cluster, with the search for lower states (first steps chosen on PET-MAD-S v1.6.0, corrected to them), in the DFT code (88 atoms): 41 s on one H100."]}